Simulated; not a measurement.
{"formula": "Gd4Zr3O12", "space_group": "P1", "property": "magnetic ordering temperature, exchange couplings and magnons", "method": {"name": "r²SCAN fit to collinear orders' energies, with a classical Monte Carlo", "program": "The DFT code and UppASD 6.0.2", "known_error": "Our tests had too few crystals with such spins to give its error."}, "notes": ["These values belong to the calculated collinear order, which may well not be the real one, and another order would have others.", "The couplings are from the energies of collinear orders, with the relaxed crystal held. 23 runs were made, in cells of up to 38 atoms. The k-meshes have 24 to 48 points.", "The model leaves out anisotropy, which can hold a collinear order against a small gain.", "The Curie–Weiss temperature is much rougher than an ordering temperature, and can have the wrong sign where couplings compete.", "A coupling's neighbours are the number of such pairs that an atom of its first site has, on average.", "With the same couplings, quantum spins S would have mean-field and Curie–Weiss temperatures (S + 1)/S times as large as these classical ones.", "The model leaves out the spins' dipolar energy, which matters where they order at a few kelvin.", "An element's sites are numbered as they come in the structure.", "The remaining notes are on the crystal's structure and ground state.", "The gap in r²SCAN is typically 20 to 30% too narrow, by our tests.", "r²SCAN can choose the wrong magnetic order, or give one to a crystal that really has none."], "caution": "Some of these results are doubtful; see the notes after them.", "structure": {"cell": {"a": 6.436, "b": 6.451, "c": 6.45, "alpha": 98.64, "beta": 99.85, "gamma": 99.16}, "sites": [["Gd", "1a", 0, 0, 0], ["Gd", "1a", 0.0926, 0.558, 0.254], ["Gd", "1a", 0.5329, 0.3015, 0.1723], ["Gd", "1a", 0.6974, 0.8347, 0.4734], ["Zr", "1a", 0.2514, 0.0898, 0.5564], ["Zr", "1a", 0.3866, 0.6921, 0.8578], ["Zr", "1a", 0.7775, 0.3944, 0.7242], ["O", "1a", 0.0728, 0.6033, 0.895], ["O", "1a", 0.2147, 0.2568, 0.302], ["O", "1a", 0.322, 0.7774, 0.5518], ["O", "1a", 0.3385, 0.0048, 0.9349], ["O", "1a", 0.4441, 0.3763, 0.7714], ["O", "1a", 0.4631, 0.6404, 0.1716], ["O", "1a", 0.5698, 0.1387, 0.4783], ["O", "1a", 0.7074, 0.7452, 0.8079], ["O", "1a", 0.8141, 0.5067, 0.4468], ["O", "1a", 0.8194, 0.2851, 0.0212], ["O", "1a", 0.9794, 0.1396, 0.6794], ["O", "1a", 0.988, 0.8807, 0.3076]], "relaxed_in": "r²SCAN", "starting_structure": "a guess, made by putting other elements into another crystal's structure, and relaxing or resizing it with learned potentials"}, "values": {"curie_temperature_K": null, "mean_field_temperature_K": null, "curie_weiss_temperature_K": -13, "model_keeps_the_order": false, "magnon_bandwidth_meV": null, "mean_spins_with_what_they_induce_μB": {"Gd1": 7.0, "Gd2": 7.0, "Gd3": 7.0, "Gd4": 7.0}, "chief_couplings": [{"pair": "Gd1–Gd4", "distance_Å": 3.53, "neighbours": 1, "spins": "opposed", "J_meV": -0.56}, {"pair": "Gd1–Gd4", "distance_Å": 4.07, "neighbours": 1, "spins": "opposed", "J_meV": -0.28}, {"pair": "Gd1–Gd4", "distance_Å": 5.33, "neighbours": 1, "spins": "opposed", "J_meV": 0.01}, {"pair": "Gd1–Gd3", "distance_Å": 3.56, "neighbours": 1, "spins": "parallel", "J_meV": -0.77}, {"pair": "Gd1–Gd3", "distance_Å": 4.05, "neighbours": 1, "spins": "parallel", "J_meV": -0.26}, {"pair": "Gd1–Gd2", "distance_Å": 3.58, "neighbours": 1, "spins": "opposed", "J_meV": -0.58}, {"pair": "Gd1–Gd2", "distance_Å": 3.63, "neighbours": 1, "spins": "opposed", "J_meV": -0.69}, {"pair": "Gd1–Gd2", "distance_Å": 5.39, "neighbours": 1, "spins": "opposed", "J_meV": -0.01}, {"pair": "Gd2–Gd3", "distance_Å": 3.58, "neighbours": 1, "spins": "opposed", "J_meV": -0.81}, {"pair": "Gd2–Gd3", "distance_Å": 3.63, "neighbours": 1, "spins": "opposed", "J_meV": -0.74}, {"pair": "Gd2–Gd3", "distance_Å": 5.32, "neighbours": 1, "spins": "opposed", "J_meV": -0.02}, {"pair": "Gd3–Gd4", "distance_Å": 3.59, "neighbours": 1, "spins": "opposed", "J_meV": -0.75}, {"pair": "Gd3–Gd4", "distance_Å": 4.0, "neighbours": 1, "spins": "opposed", "J_meV": -0.26}, {"pair": "Gd2–Gd4", "distance_Å": 3.68, "neighbours": 1, "spins": "parallel", "J_meV": -0.85}, {"pair": "Gd2–Gd4", "distance_Å": 3.93, "neighbours": 1, "spins": "parallel", "J_meV": -0.17}]}, "ground_state": {"method": "r²SCAN", "program": "dft", "energy_above_hull_meV_per_atom": 10, "magnetic_order": "ferrimagnetic"}, "notes_on_the_results": {"notes": ["They are fitted to E = −Σ J e·e over pairs of unit vectors, so a positive J favours parallel spins. There are 16 couplings, out to 5.4 Å, which take in those of longer bonds. Of the couplings, 1 is too small to tell from none, and taken as none. The fit misses the energies by 0.00 meV per spin, where those energies span 2.4 meV per spin.", "All of one atom's couplings add up to: Gd1 +1.08, Gd2 +1.83, Gd3 +1.54, Gd4 +0.81 meV. In such a sum each counts as positive where it favours this order. In the model, parallel spins lie 2.3 meV per spin above this order, with the structure held.", "Cooled in UppASD, the model ends in a spiral or canted state, 0.30 meV per spin below this order. That gain is 31.1% of the cooled state's energy. In that state the Gd1–Gd3 pairs at 3.56 Å that are parallel in this order have a mean cosine of −0.74, and the Gd2–Gd4 pairs at 3.68 Å that are parallel in this order have a mean cosine of −0.64.", "In a classical Monte Carlo (UppASD) the cooled state orders at 2.7 K, against 7.5 K in mean field. Since that state isn't the collinear order that was calculated, neither of its temperatures is given as a value.", "The remaining notes are on the crystal's structure and ground state.", "The crystal lies 10 meV per atom above another structure of this formula, one built by analogy with a form of Y₄Zr₃O₁₂, in space group P-1.", "Its opposed Gd moments are equal, as in an antiferromagnet, and it counts as ferrimagnetic only because no symmetry relates their sites."]}, "run_times": {"this_property": ["r²SCAN single point, 23 runs (spin-polarised): from 14 s (19 atoms, 48 k-points) to 43 s (38 atoms, 24 k-points) on 16 vCPUs (AMD EPYC), summing to 11 min.", "UppASD, classical Heisenberg Monte Carlo temperature scan with the model's ground state (4 spins and 15 couplings per cell, supercells of some thousands of spins): 45 s on 16 vCPUs (AMD EPYC).", "Together these used 3.1 vCPU-hours."]}}